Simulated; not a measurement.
{"formula": "Zr3Ru4Sb", "space_group": "R-3m", "property": "Bader charges", "method": {"name": "r²SCAN, with Bader's analysis of the density", "program": "our DFT code", "known_error": "In our tests on over 100 crystals, our DFT code's and VASP's mean charges of an element differed by 0.01 e in the median, and by about 0.3 e at most, in perchlorates, where our DFT code's match a calculation with all the electrons."}, "notes": ["Sites are numbered by element in the order of the structure's list, and are given only where an element's atoms differ by 0.05 e or more.", "A Bader charge is not an oxidation state: in a salt it's usually smaller, and in an alloy it also counts how the atoms share the space.", "Our own script averages the atoms' charges, and gives any maximum of the density on a bond between two like atoms of a non-metal or metalloid to those atoms.", "Electrons between the atoms, as in an electride, count as an atom's unless the density has a maximum there.", "The values leave out spin–orbit coupling.", "The remaining notes are on the crystal's structure and ground state.", "The magnetic orders were compared without spin–orbit coupling, which is strong on Ru, and can change which is lowest."], "caution": "The crystal's structure or ground state is in some doubt; see the notes after the results.", "values": {"mean_charges_e": {"Zr": 1.59, "Ru": -1.18, "Sb": -0.06}, "charges_of_unlike_sites_e": {"Ru1": -1.07, "Ru2": -1.28}, "mean_basin_volumes_Å3": {"Zr": 12.7, "Ru": 19.8, "Sb": 19.2}}, "structure": {"cell": {"a": 4.574, "c": 22.631}, "sites": [["Zr", "3a", 0, 0, 0], ["Zr", "6c", 0, 0, 0.2479], ["Ru", "6c", 0, 0, 0.123], ["Ru", "6c", 0, 0, 0.3744], ["Sb", "3b", 0, 0, 0.5]], "relaxed_in": "r²SCAN", "starting_structure": "a guess, made by putting other elements into another crystal's structure, and relaxing or resizing it with learned potentials"}, "ground_state": {"method": "r²SCAN", "program": "our DFT code", "energy_above_hull_meV_per_atom": 57, "magnetic_order": "ferromagnetic"}, "notes_on_the_results": {"notes": ["The remaining notes are on the crystal's structure and ground state.", "DFT often gives a metal weak moments that the real one lacks, so this one's may not be real."]}, "run_times": {"this_property": ["Our DFT code, r²SCAN single point with Bader charges (8 atoms, 864 k-points, spin-polarised): 24 s on 16 vCPUs (AMD EPYC)."]}}